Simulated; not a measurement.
{"series": "Adsorption of the compounds MF4 on amorphous Al₂O₃ with 7.2 OH per nm²", "what_changes": "the central atom M", "about": "These values are gathered from the members' own records, and the series may have further members that aren't given here. A pair of members is compared in the methods that have both. The methods disagree on it if two put it in opposite orders, each by more than any stated margin, and it's otherwise too close to tell if one is within that margin. Signs are counted likewise. A percentage is null where the mean size is within the margin. Agreement between methods doesn't show that they're right.", "quantities": [{"quantity": "adsorption energy, in eV", "methods_and_checks": ["Plane-wave PAW DFT, with one adsorbate in a periodic slab's cell. A learned potential proposed the poses, r²SCAN+rVV10 relaxed the best, and the other functionals took its lowest structure, which they relaxed again on metals and left as it was elsewhere, so another form may be lower in them. Each value is for the lowest structure found in which the adsorbate stays whole, counted from the clean slab and the free adsorbate, and is negative for binding. A member that reacted in every start, or in effect in its lowest structure, is missing. Reactions weren't searched for and no barrier was calculated, so a member with no remark on a lower product may be only metastable too. Members can also differ in their cell, as each one's coverage shows, and unlike surfaces in their slab's thickness and in how fully they're ended."], "members": [{"member": "CF4", "note": "0.9 per nm²; no bond to the surface, with 1 O–H bond of the slab opened, reaching below the outermost atoms; counted from a metastable form of the clean slab; its class is unchecked against measurements", "r²SCAN+rVV10": -0.41, "rev-vdW-DF2": -0.26, "RPBE-D3": -0.2, "HSE06-D3": -0.29, "ωB97M-V": -0.39}, {"member": "SiF4", "note": "0.9 per nm²; Si bonded to the surface's O at 1.75 Å, hydrogen-bonded, with 1 O–H bond of the slab opened, reaching below the outermost atoms; counted from a metastable form of the clean slab; its class is unchecked against measurements", "r²SCAN+rVV10": -1.22, "rev-vdW-DF2": -0.88, "RPBE-D3": -0.7, "HSE06-D3": -1.13, "ωB97M-V": -1.22}, {"member": "SF4", "note": "0.9 per nm²; F bonded to the surface's Al at 1.83 Å, with 1 S–F bond much stretched; counted from a metastable form of the clean slab; the search also met a lower product of a reaction, at -2.91 eV in r²SCAN+rVV10; its class is unchecked against measurements; its own record has a doubt", "r²SCAN+rVV10": -0.94, "rev-vdW-DF2": -0.78, "RPBE-D3": -0.71, "HSE06-D3": -0.68, "ωB97M-V": -0.91}, {"member": "TiF4", "note": "0.9 per nm²; Ti bonded to the surface's O at 2.22 Å, with 1 Ti–F bond much stretched, with 1 O–H bond of the slab opened; counted from a metastable form of the clean slab; its class is unchecked against measurements; its own record has a doubt", "r²SCAN+rVV10": -1.87, "rev-vdW-DF2": -1.4, "RPBE-D3": -1.13, "HSE06-D3": -1.71, "ωB97M-V": -1.78}, {"member": "HfF4", "note": "0.9 per nm²; Hf bonded to the surface's O at 2.29 Å, with 1 O–H bond of the slab opened; counted from a metastable form of the clean slab; its class is unchecked against measurements", "r²SCAN+rVV10": -2.96, "rev-vdW-DF2": -2.42, "RPBE-D3": -2.01, "HSE06-D3": -2.82, "ωB97M-V": -2.98}], "agreement": {"margin": 0.05, "all methods": {"on_each_member's_sign": {"agree": 5, "disagree": 0}, "on_each_pair's_order": {"agree": 9, "disagree": 0, "too_close_to_tell": 1}}, "rev-vdW-DF2 against r²SCAN+rVV10": {"on_each_member's_sign": {"agree": 5, "disagree": 0}, "on_each_pair's_order": {"agree": 10, "disagree": 0}, "mean_difference": 0.332, "mean_absolute_difference_as_percent_of_the_mean_size": 22.4, "mean_absolute_difference_in_changes_between_members_as_percent_of_their_mean_size": 18.1}, "RPBE-D3 against r²SCAN+rVV10": {"on_each_member's_sign": {"agree": 5, "disagree": 0}, "on_each_pair's_order": {"agree": 9, "disagree": 0, "too_close_to_tell": 1}, "mean_difference": 0.53, "mean_absolute_difference_as_percent_of_the_mean_size": 35.8, "mean_absolute_difference_in_changes_between_members_as_percent_of_their_mean_size": 33.0}, "HSE06-D3 against r²SCAN+rVV10": {"on_each_member's_sign": {"agree": 5, "disagree": 0}, "on_each_pair's_order": {"agree": 10, "disagree": 0}, "mean_difference": 0.154, "mean_absolute_difference_as_percent_of_the_mean_size": 10.4, "mean_absolute_difference_in_changes_between_members_as_percent_of_their_mean_size": 6.3}, "ωB97M-V against r²SCAN+rVV10": {"on_each_member's_sign": {"agree": 5, "disagree": 0}, "on_each_pair's_order": {"agree": 10, "disagree": 0}, "mean_difference": 0.024, "mean_absolute_difference_as_percent_of_the_mean_size": 2.2, "mean_absolute_difference_in_changes_between_members_as_percent_of_their_mean_size": 4.1}}}]}